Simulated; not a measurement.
{"reaction": "Ir(Me-amd)(CO)2 + H → Ir(CH3NC(CH2)NCH3)(CO)2 + H2", "what": "Abstraction in the gas: H takes H from C.", "abbreviations": {"Me-amd": "N,N'-dimethylacetamidinate, C4H9N2"}, "about": "One reaction of two uncharged molecules in the gas. The first is a precursor for atomic layer or chemical vapour deposition, a fragment of one or the product of its earlier exchanges, and the other a co-reactant, etchant, by-product or radical that it may meet. Such reactions run where doses overlap, and are only analogues of those on a surface. The reaction was listed by rule, so the same pair may react faster in another way, and its molecules may never have been made. Each is taken as a monomer, though some, such as BH3 and many of Al's, dimerise. Formulas show which atoms are joined, and no multiple bonds.", "method": {"program": "PySCF 2.15.1, in Gaussian basis sets with density fitting. Elements beyond Kr have scalar-relativistic core potentials, and lighter ones no relativity.", "search": "The learned potential OrbMol-v2 searched each molecule's shapes, conformers and spins. It sought the path from random guesses with the bonds half made, and by drawing the free molecules together, and followed each saddle down on both sides. Isomers of one complex are taken to interconvert freely.", "structures": "The lowest few forms of each molecule and the lowest path's saddles were relaxed in ωB97X-D3(BJ), in def2-TZVP with def2-SVP on C and H. So were that path's intermediates, and the reactants' complex and the deepest one where the potential binds them by over 34 kJ/mol, in one whole spin. That functional also gave the harmonic vibrations (by finite differences), the dipoles, the Mayer bond orders and the Hirshfeld charges, whose free atoms are spherical, spin-restricted Hartree–Fock ones.", "energies": "Single points on those structures in def2-TZVPD, with no counterpoise correction. ωB97M-V is the main method, and each molecule has the spin that is lowest in it. Open shells are unrestricted, and so is a singlet saddle, pair's complex or molecule with a partly filled d shell, where ωB97X-D3(BJ) finds that lower. Those states were tested for stability only in that functional, from which the others start. The d⁰ molecules of Cr, Ru and Os were tested too, unless a doubt says otherwise, but are taken as open shells only where all four functionals prefer that by 8 kJ/mol or more, since exact exchange favours it. Other singlet molecules are restricted and untested. r²SCAN has no exact exchange, and usually puts barriers too low. Spin–orbit coupling is left out, but for the levels of free O, OH and halogen atoms, which are from separate first-order PBE0 runs in our DFT code.", "thermal_terms": "Ideal gases at 1 bar, of rigid rotors with unscaled harmonic vibrations, each in one conformer. The entropy of modes under about 100 cm⁻¹ is damped by Grimme's formula. All the methods share these terms.", "rates": "Transition-state theory from the free reactants over each saddle, with Eckart's tunnelling. That is in series with their meeting, as hard spheres 5 Å across, and with the products' parting, by detailed balance with such a meeting (or for a single product, with its falling apart at kT/h). They're forward rates, in the limit of high pressure, with any complex in a steady state. An error of 10 kJ/mol changes one eightfold at 300 °C. The shared entropies' error can be tenfold too, and isn't in the spread."}, "known_errors": ["Against measurements on small molecules, ωB97M-V missed three of our five marks. Its reaction enthalpies are off by 7 kJ/mol on average (8%) in 27 cases with no transition metal, which passed, and by 20 (24%) in 14 with one, which missed. Its 16 rates of abstraction are off threefold on average, which passed. Its 12 other rates are off twentyfold, and their changes between like cases by 106%, which missed. The worst are its only two of transition metals: Ti(NMe2)4 with NH3 is ten million times too slow, for no known reason, and Fe(CO)4 with H2, which changes spin, 20,000 times too fast. Its 20 activation energies are off by 7 kJ/mol (42%), which missed. In that order CCSD(T), which lacks that Ti case, is off by 6%, 16%, elevenfold, eightfold and 21%. Four more cases have no calculated rate. Nearly all the rates are of silanes and germanes, and none is of Mo, W, Ru, Rh or Ir, nor of an exchange between centres, a silylation, an addition to an oxo or a transfer of O.", "In 47 random cases with a rate, most of them small, a separate search from other random starts gave one over ten times higher in 1 (2%), by 300,000 times, and over ten times lower in 2.", "DFT refines only the potential's lowest saddle for a stage, unless that fails. "], "molecules": {"Ir(Me-amd)(CO)2": {"spin": "singlet", "reacting_bonds": ["C–H 1.10 Å, order 0.94"], "charges_e": ["Ir +0.06", "C -0.10"], "dipole_D": 4.9, "symmetry_number": 1}, "H": {"spin": "doublet", "dipole_D": 0.0, "symmetry_number": 1}, "Ir(CH3NC(CH2)NCH3)(CO)2": {"spin": "doublet", "charges_e": ["Ir +0.07"], "dipole_D": 4.69, "symmetry_number": 1}, "H2": {"spin": "singlet", "reacting_bonds": ["H–H 0.76 Å, order 1.00"], "dipole_D": 0.0, "symmetry_number": 2}}, "reaction_enthalpy_at_298_K_kJ_mol": {"ωB97M-V": -28.3, "PW6B95-D3(BJ)": -37.2, "PBE0-D3(BJ)": -30.0, "r²SCAN-D4": -54.0, "range": "25.7 kJ/mol, 69% of their mean size", "signs": "agree"}, "of_which_zero_point_kJ_mol": -9.1, "reaction_entropy_at_298_K_J_mol_K": 13.8, "ωB97M-V_reaction_free_energy_at_1_bar_kJ_mol": {"100 °C": -33.8, "200 °C": -35.9, "300 °C": -38.3, "400 °C": -40.8}, "paths": [{"whole_spin": "doublet", "tries": 208, "path": "The lowest found. A lower one may exist.", "stages": [{"saddle_between": "the reactants' complex and the products' complex, by descents on the potential, whose saddle is like this one", "imaginary_mode_cm-1": "1508i", "enthalpy_over_the_free_reactants_at_298_K_kJ_mol": {"ωB97M-V": 32.7, "PW6B95-D3(BJ)": 22.1, "PBE0-D3(BJ)": 18.1, "r²SCAN-D4": -0.3, "range": "33.0 kJ/mol, 180% of their mean size", "signs": "too near zero to tell"}, "of_which_zero_point_kJ_mol": -6.5, "entropy_at_298_K_J_mol_K": -100.5, "parting": ["C–H 1.34 Å, order 0.49"], "forming": ["H–H 0.96 Å, order 0.50"], "charge_on_the_first_reactants_atoms_e": -0.01, "spin_on_them": 0.56, "structure_Å": "Ir 0.00 0.00 0.00; C -0.21 -3.10 -1.13; H -1.11 -2.81 -1.69; H 0.42 -3.70 -1.81; H -0.53 -3.75 -0.30; N 0.47 -1.91 -0.68; C 1.67 -1.90 -0.09; C 2.53 -3.09 0.11; H 3.59 -2.88 0.29; H 2.35 -3.92 -0.59; H 2.14 -3.61 1.27; N 1.94 -0.68 0.35; C 3.07 -0.34 1.18; H 3.01 -0.77 2.19; H 4.03 -0.66 0.72; H 3.12 0.75 1.29; C -1.78 0.19 -0.50; O -2.88 0.26 -0.81; C 0.01 1.69 0.76; O 0.05 2.73 1.26; H 1.86 -3.98 2.11"}], "lowest_complexes_found": [{"what": "the reactants' complex", "enthalpy_over_the_free_reactants_at_298_K_kJ_mol": {"ωB97M-V": -140.5, "PW6B95-D3(BJ)": -132.2, "PBE0-D3(BJ)": -137.4, "r²SCAN-D4": -148.4, "range": "16.2 kJ/mol, 12% of their mean size", "signs": "agree"}, "entropy_at_298_K_J_mol_K": -100.8, "parting": ["C–H 1.10 Å, order 0.94"], "forming": ["H–H 4.22 Å, order 0.00"], "other_bonds_between_the_two": ["Ir–H 1.63 Å, order 0.86"], "charge_on_the_first_reactants_atoms_e": 0.07, "spin_on_them": 0.86}]}], "rates": {"°C": [100, 200, 300, 400], "log10_rate_constant_cm3_per_molecule_and_s": {"ωB97M-V": [-15.5, -14.7, -14.0, -13.5], "PW6B95-D3(BJ)": [-14.1, -13.5, -13.1, -12.7], "PBE0-D3(BJ)": [-13.6, -13.1, -12.7, -12.4], "r²SCAN-D4": [-11.4, -11.3, -11.2, -11.1], "range": [4.1, 3.4, 2.8, 2.4]}, "ωB97M-V_log10_chance_per_collision": [-6.9, -6.1, -5.5, -5.0], "ωB97M-V_limited_at_300_°C_by": "a saddle", "ωB97M-V_tunnelling_factor_at_the_highest_saddle": [5.0, 2.6, 1.9, 1.6]}, "doubts": ["Some of these results are doubtful; see the notes after them."], "notes_on_the_results": {"doubts": ["At 100 °C and 1 bar a complex's free energy in ωB97M-V is 69 kJ/mol under both the free reactants' and the products'. So once collisions have cooled it the pair can be held there, and the products may come far more slowly than this rate, which counts only free reactants."]}, "run_times": ["search over shapes, conformers and spins, with the learned potential OrbMol-v2, 3 runs (2 to 20 atoms): 12 to 117 s each on 4 vCPUs (AMD EPYC, Intel Xeon).", "ωB97X-D3(BJ) relaxations and vibrations, and single points in four functionals, in PySCF (20 atoms): 1,633 s on 16 vCPUs (AMD EPYC).", "ωB97X-D3(BJ) relaxations and vibrations, and single points in four functionals, in PySCF, 2 runs (1 to 2 atoms): 3 to 8 s each on 4 vCPUs (AMD EPYC).", "ωB97X-D3(BJ) relaxations and vibrations, and single points in four functionals, in PySCF (19 atoms): 4,722 s on 8 vCPUs (AMD EPYC).", "search for a reaction's path, with the learned potential OrbMol-v2, 2 runs (21 atoms): 512 to 580 s each on 16 vCPUs (AMD EPYC, Intel Xeon).", "ωB97X-D3(BJ) saddle search and vibrations, and single points in four functionals, in PySCF (21 atoms): 2,574 s on 16 vCPUs (Intel Xeon).", "ωB97X-D3(BJ) relaxation of a complex, its vibrations, and single points in four functionals, in PySCF (21 atoms): 1,960 s on 16 vCPUs (AMD EPYC)."]}